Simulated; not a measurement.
{"series": "On bare rutile SnO₂(110), a compound of C hands one Cl to one Sn atom, while the rest of it bonds to an O atom", "what_changes": "the ligands that stay", "about": "These values are gathered from the members' own records, and the series may have further members that aren't given here. A pair of members is compared in the methods that have both. The methods disagree on it if two put it in opposite orders, each by more than any stated margin, and it's otherwise too close to tell if one is within that margin. Signs are counted likewise. A percentage is null where the mean size is within the margin. Agreement between methods doesn't show that they're right.", "quantities": [{"quantity": "the adsorption energy, in eV", "methods_and_checks": ["A model of a step in thermal atomic layer etching. Materials and reagents are varied systematically, so this pair needn't be a known or workable etch. A star marks what is bound to the surface. Each gas is the one written molecule, though some would condense or form dimers, as those of Al and Ga do strongly. Plane-wave PAW DFT on slabs in the DFT code, with no zero-point terms. A learned potential proposed the structures, r²SCAN+rVV10 converged them, and any other method is a single point on those. This sort of step hasn't been checked against measurements on surfaces. RPBE has no dispersion term, so can put a state that dispersion binds, as it does a large adsorbed molecule, far too high. The methods' agreement is therefore also counted without it. A search with twice the effort and another seed led DFT to a highest saddle or a product over 0.1 eV lower in 8 of 28 repeated cases (by up to 1.19 eV), and to another sort of outcome in 3. On bare oxides alone, it found a lower one in 4 of 7. Products in which the halogen has also taken the site of one of the surface's O weren't sought, so the series leave out the few that turned up. "], "members": [{"member": "CCl₄", "note": "O* + CCl₄ → O–CCl₃* + Cl*. Its own record lists a doubt.", "r²SCAN+rVV10": -0.94, "HSE06-D3(BJ)": -0.93, "rev-vdW-DF2": -0.72, "RPBE": 0.36}, {"member": "COCl₂", "note": "O* + COCl₂ → O–COCl* + Cl*. The gas is bound as an adduct, by its C to the surface's O. Its own record lists a doubt.", "r²SCAN+rVV10": -1.25, "HSE06-D3(BJ)": -1.29, "rev-vdW-DF2": -0.9, "RPBE": 0.22}], "agreement": {"margin": 0.03, "all methods but RPBE": {"on_each_member's_sign": {"agree": 2, "disagree": 0}, "on_each_pair's_order": {"agree": 1, "disagree": 0}}, "all methods": {"on_each_member's_sign": {"agree": 0, "disagree": 2}, "on_each_pair's_order": {"agree": 1, "disagree": 0}}, "HSE06-D3(BJ) against r²SCAN+rVV10": {"on_each_member's_sign": {"agree": 2, "disagree": 0}, "on_each_pair's_order": {"agree": 1, "disagree": 0}, "mean_difference": -0.015, "mean_absolute_difference_as_percent_of_the_mean_size": 2.3, "mean_absolute_difference_in_changes_between_members_as_percent_of_their_mean_size": 16.1}, "rev-vdW-DF2 against r²SCAN+rVV10": {"on_each_member's_sign": {"agree": 2, "disagree": 0}, "on_each_pair's_order": {"agree": 1, "disagree": 0}, "mean_difference": 0.285, "mean_absolute_difference_as_percent_of_the_mean_size": 26.0, "mean_absolute_difference_in_changes_between_members_as_percent_of_their_mean_size": 41.9}, "RPBE against r²SCAN+rVV10": {"on_each_member's_sign": {"agree": 0, "disagree": 2}, "on_each_pair's_order": {"agree": 1, "disagree": 0}, "mean_difference": 1.38, "mean_absolute_difference_as_percent_of_the_mean_size": 126.5, "mean_absolute_difference_in_changes_between_members_as_percent_of_their_mean_size": 54.8}}}, {"quantity": "the reaction energy, in eV", "methods_and_checks": ["A model of a step in thermal atomic layer etching. Materials and reagents are varied systematically, so this pair needn't be a known or workable etch. A star marks what is bound to the surface. Each gas is the one written molecule, though some would condense or form dimers, as those of Al and Ga do strongly. Plane-wave PAW DFT on slabs in the DFT code, with no zero-point terms. A learned potential proposed the structures, r²SCAN+rVV10 converged them, and any other method is a single point on those. This sort of step hasn't been checked against measurements on surfaces. RPBE has no dispersion term, so can put a state that dispersion binds, as it does a large adsorbed molecule, far too high. The methods' agreement is therefore also counted without it. A search with twice the effort and another seed led DFT to a highest saddle or a product over 0.1 eV lower in 8 of 28 repeated cases (by up to 1.19 eV), and to another sort of outcome in 3. On bare oxides alone, it found a lower one in 4 of 7. Products in which the halogen has also taken the site of one of the surface's O weren't sought, so the series leave out the few that turned up. "], "members": [{"member": "CCl₄", "note": "O* + CCl₄ → O–CCl₃* + Cl*. It's to the lowest product that was found, and not the path's own. Its own record lists a doubt.", "r²SCAN+rVV10": -2.59, "HSE06-D3(BJ)": -2.7, "rev-vdW-DF2": -2.15, "RPBE": -1.0}, {"member": "COCl₂", "note": "O* + COCl₂ → O–COCl* + Cl*. It's to the lowest product that was found, and not the path's own. Its own record lists a doubt.", "r²SCAN+rVV10": -3.05, "HSE06-D3(BJ)": -3.12, "rev-vdW-DF2": -2.52, "RPBE": -1.52}], "agreement": {"margin": 0.03, "all methods but RPBE": {"on_each_member's_sign": {"agree": 2, "disagree": 0}, "on_each_pair's_order": {"agree": 1, "disagree": 0}}, "all methods": {"on_each_member's_sign": {"agree": 2, "disagree": 0}, "on_each_pair's_order": {"agree": 1, "disagree": 0}}, "HSE06-D3(BJ) against r²SCAN+rVV10": {"on_each_member's_sign": {"agree": 2, "disagree": 0}, "on_each_pair's_order": {"agree": 1, "disagree": 0}, "mean_difference": -0.09, "mean_absolute_difference_as_percent_of_the_mean_size": 3.2, "mean_absolute_difference_in_changes_between_members_as_percent_of_their_mean_size": 8.7}, "rev-vdW-DF2 against r²SCAN+rVV10": {"on_each_member's_sign": {"agree": 2, "disagree": 0}, "on_each_pair's_order": {"agree": 1, "disagree": 0}, "mean_difference": 0.485, "mean_absolute_difference_as_percent_of_the_mean_size": 17.2, "mean_absolute_difference_in_changes_between_members_as_percent_of_their_mean_size": 19.6}, "RPBE against r²SCAN+rVV10": {"on_each_member's_sign": {"agree": 2, "disagree": 0}, "on_each_pair's_order": {"agree": 1, "disagree": 0}, "mean_difference": 1.56, "mean_absolute_difference_as_percent_of_the_mean_size": 55.3, "mean_absolute_difference_in_changes_between_members_as_percent_of_their_mean_size": 13.0}}}]}